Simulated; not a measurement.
{"series": "Single impacts of Ar on α-quartz SiO₂(0001) with 9.7 geminal silanols per nm², after 6.3 exchanges per nm² of OH for F, along the normal, aimed at point 1 of an evenly scattered sequence", "what_changes": "the impact's energy", "about": "These values are gathered from the members' own records, and the series may have further members that aren't given here. A pair of members is compared in the methods that have both. The methods disagree on it if two put it in opposite orders, each by more than any stated margin, and it's otherwise too close to tell if one is within that margin. Signs are counted likewise. A percentage is null where the mean size is within the margin. Agreement between methods doesn't show that they're right.", "quantities": [{"quantity": "the share of its energy that the projectile takes away, in %", "methods_and_checks": ["Each value is from one trajectory of a neutral atom into a slab at rest, by Born–Oppenheimer dynamics in VASP in the functional that is named. It hasn't been checked against measurements. The periodic cells are small, which can change what leaves and the damage. Such cells were tested against much larger ones with Ar, on a learned potential. Where either cell lost an atom off its top, both lost as many in about 70%. The counts of broken bonds differed by 28% of their mean. Bonds are judged by distance."], "members": [{"member": "25 eV", "note": "In r²SCAN: The Ar is reflected, and keeps 0.42 eV (1.7% of its energy). Nothing else leaves within 352 fs. Once relaxed, atoms of the slab that have moved by over 1 Å: 1 Si, 1 F and 1 H (the deepest began 1.1 Å beneath the host's top). The furthest move is 3.11 Å. Bonds between its remaining atoms that are broken: 1 Si–F. New ones: 1 Si–F and 1 Si–O (1.74 to 1.88 Å). Its own record lists a doubt.", "r²SCAN": 1.7}, {"member": "50 eV", "note": "In r²SCAN: The Ar is reflected, and keeps 1.10 eV (2.2% of its energy). Nothing else leaves within 471 fs. Once relaxed, atoms of the slab that have moved by over 1 Å: 5 H (the deepest began 0.2 Å beneath the host's top), of which 3 took a like atom's place (3 with no change of bonds, as when a group turns). The furthest move is 1.63 Å. Bonds between its remaining atoms that are broken: none. New ones: none. Its own record lists a doubt.", "r²SCAN": 2.2}]}, {"quantity": "the projectile's greatest depth beneath the host's highest atom, in Å", "methods_and_checks": ["Each value is from one trajectory of a neutral atom into a slab at rest, by Born–Oppenheimer dynamics in VASP in the functional that is named. It hasn't been checked against measurements."], "members": [{"member": "25 eV", "note": "Its own record lists a doubt.", "r²SCAN": 0.27}, {"member": "50 eV", "note": "Its own record lists a doubt.", "r²SCAN": 1.09}]}, {"quantity": "the greatest kinetic energy of any of the slab's atoms, in eV", "methods_and_checks": ["Each value is from one trajectory of a neutral atom into a slab at rest, by Born–Oppenheimer dynamics in VASP in the functional that is named. It hasn't been checked against measurements."], "members": [{"member": "25 eV", "note": "Its own record lists a doubt.", "r²SCAN": 9.96}, {"member": "50 eV", "note": "Its own record lists a doubt.", "r²SCAN": 20.28}]}, {"quantity": "the potential energy at the step with the greatest force on the projectile, in eV", "methods_and_checks": ["Single points in VASP on structures from one r²SCAN trajectory for each member, counted from the slab at rest and the projectile far away. All the methods share those structures, and what an impact leaves is partly chance, so their agreement doesn't make a jump between members a trend. No such energy has been checked against a measurement."], "members": [{"member": "25 eV", "note": "Its own record lists a doubt.", "r²SCAN": 9.35, "r²SCAN+rVV10": 9.25, "PBEsol": 8.97, "RPBE": 9.75}, {"member": "50 eV", "note": "Its own record lists a doubt.", "r²SCAN": 17.69, "r²SCAN+rVV10": 17.57, "PBEsol": 17.03, "RPBE": 18.06}], "agreement": {"margin": 0.2, "all methods": {"on_each_member's_sign": {"agree": 2, "disagree": 0}, "on_each_pair's_order": {"agree": 1, "disagree": 0}}, "r²SCAN+rVV10 against r²SCAN": {"on_each_member's_sign": {"agree": 2, "disagree": 0}, "on_each_pair's_order": {"agree": 1, "disagree": 0}, "mean_difference": -0.11, "mean_absolute_difference_as_percent_of_the_mean_size": 0.8, "mean_absolute_difference_in_changes_between_members_as_percent_of_their_mean_size": 0.2}, "PBEsol against r²SCAN": {"on_each_member's_sign": {"agree": 2, "disagree": 0}, "on_each_pair's_order": {"agree": 1, "disagree": 0}, "mean_difference": -0.52, "mean_absolute_difference_as_percent_of_the_mean_size": 3.8, "mean_absolute_difference_in_changes_between_members_as_percent_of_their_mean_size": 3.4}, "RPBE against r²SCAN": {"on_each_member's_sign": {"agree": 2, "disagree": 0}, "on_each_pair's_order": {"agree": 1, "disagree": 0}, "mean_difference": 0.385, "mean_absolute_difference_as_percent_of_the_mean_size": 2.8, "mean_absolute_difference_in_changes_between_members_as_percent_of_their_mean_size": 0.4}}}, {"quantity": "the lasting energy of the relaxed slab and of all that left it, in eV", "methods_and_checks": ["Single points in VASP on structures from one r²SCAN trajectory for each member, counted from the slab at rest and the projectile far away. All the methods share those structures, and what an impact leaves is partly chance, so their agreement doesn't make a jump between members a trend. No such energy has been checked against a measurement. The periodic cells are small, which can change what leaves and the damage. Such cells were tested against much larger ones with Ar, on a learned potential. Where either cell lost an atom off its top, both lost as many in about 70%. The counts of broken bonds differed by 28% of their mean. Bonds are judged by distance."], "members": [{"member": "25 eV", "note": "Its own record lists a doubt.", "r²SCAN": 3.94, "r²SCAN+rVV10": 3.81, "PBEsol": 3.64, "RPBE": 4.33}, {"member": "50 eV", "note": "Its own record lists a doubt.", "r²SCAN": 0.28, "r²SCAN+rVV10": 0.29, "PBEsol": 0.28, "RPBE": 0.22}], "agreement": {"margin": 0.3, "all methods": {"on_each_member's_sign": {"agree": 1, "disagree": 0, "too_close_to_tell": 1}, "on_each_pair's_order": {"agree": 1, "disagree": 0}}, "r²SCAN+rVV10 against r²SCAN": {"on_each_member's_sign": {"agree": 1, "disagree": 0, "too_close_to_tell": 1}, "on_each_pair's_order": {"agree": 1, "disagree": 0}, "mean_difference": -0.06, "mean_absolute_difference_as_percent_of_the_mean_size": 3.3, "mean_absolute_difference_in_changes_between_members_as_percent_of_their_mean_size": 3.8}, "PBEsol against r²SCAN": {"on_each_member's_sign": {"agree": 1, "disagree": 0, "too_close_to_tell": 1}, "on_each_pair's_order": {"agree": 1, "disagree": 0}, "mean_difference": -0.15, "mean_absolute_difference_as_percent_of_the_mean_size": 7.1, "mean_absolute_difference_in_changes_between_members_as_percent_of_their_mean_size": 8.2}, "RPBE against r²SCAN": {"on_each_member's_sign": {"agree": 1, "disagree": 0, "too_close_to_tell": 1}, "on_each_pair's_order": {"agree": 1, "disagree": 0}, "mean_difference": 0.165, "mean_absolute_difference_as_percent_of_the_mean_size": 10.7, "mean_absolute_difference_in_changes_between_members_as_percent_of_their_mean_size": 12.3}}}]}